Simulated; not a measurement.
{"material": "P4₂/mmc PtS(110) on P-3m1 Sm₂O₂Se(01-11)", "family": "junctions of semiconductors and insulators", "design": {"substrate": "Sm2O2Se", "film": "PtS", "fit": 1}, "method": "One abrupt interface between two stoichiometric slabs in vacuum, at 0 K, with the film strained to the substrate. Indices are on the axes of each space group's standard setting. Each crystal was relaxed beforehand in r²SCAN+rVV10 in VASP. The learned potential PET-MAD ranked its faces and endings, and with D3 chose the arrangement, and but for magnetic metals and some other magnets set the film's thinning and inner displacements and each slab's far face, which DFT holds as they are. r²SCAN+rVV10 in our DFT code (PAW, 480 eV, dipole correction) relaxed up to 6 Å on each side of the interface, and the same atoms of each slab alone, for up to three pairs of endings. The values are those of the pair with the highest work of separation less the cost of its two cuts, which is the potential's less what the bare slabs gain in DFT. Band edges are those of the unstrained bulk crystals in HSE06, plus any spin–orbit shift from r²SCAN in VASP, lined up by the atoms' potentials in each slab's middle, and followed to the interface along any field there.", "check_against_measurements": {"summary": "The valence offsets were compared with published measurements on 103 pairs, whatever face was measured, and the conduction offsets on 40, many of them derived from measured gaps. They were 0.91 and 0.93 eV off (root mean square). Half of the valence offsets were within 0.38 eV, but 19 missed by over 1 eV, and the worst by 3.9 eV. Sorted afterwards, those with a face that is said to be made neutral by a partly filled plane, or with a warning of a field, did no better than predicting no change, and those with a gap of over 6 eV were about 1.2 eV off. The work and the dipole are unchecked. About a fifth of the library was added after this comparison: most of its magnets, ordered alloys and semimetals, every crystal of over 24 atoms, and those with Pr, Nd or a noble gas.", "properties": {"valence offset": {"bar": "missed, with a mean error in a change of 0.92 eV, against a bar of 0.35 and 1.76 for predicting no change", "least_change_taken_as_resolved": "0.95 eV"}, "conduction offset": {"bar": "missed, with a mean error in a change of 0.70 eV, against a bar of 0.35 and 1.42 for predicting no change", "least_change_taken_as_resolved": "0.95 eV"}}}, "known_limit": "Where our DFT code holds a lanthanide's 4f shell in the core, it uses pslibrary's PAW files with an added f projector. That projector was set by agreement with VASP, so a repeat in VASP isn't wholly independent.", "warnings": ["The 4f electrons of Sm are held in the core, as for a trivalent atom, by pslibrary's PAW files with an added f projector that was set by agreement with VASP.", "Nothing tests how far the two crystals would react in time, or whether this interface could be grown. Other faces, endings or oxygen contents can give very different values."], "caution": "Some of these results are doubtful; see the notes after them.", "substrate": {"formula": "Sm2O2Se", "space_group": "P-3m1", "lattice_lengths_A": [3.927, 3.927, 6.93], "face": "(01-11)", "cells_in_the_ending": 1, "outer_planes_before_relaxing": "O, Sm₂Se at 0.9 Å, O at 1.8 Å", "on_the_relaxed_bare_face": "each element's outermost atom lies at a depth of 0.0 Å for O, 0.5 Å for Se and 0.6 Å for Sm", "hse06_gap_eV": 2.97, "r2scan_rvv10_gap_without_spin_orbit_coupling_eV": 2.46, "spin_orbit_coupling_included": true, "bare_ionisation_energy_eV": 5.16, "bare_electron_affinity_eV": 2.19}, "film": {"formula": "PtS", "space_group": "P4_2/mmc", "lattice_lengths_A": [3.476, 3.476, 6.121], "face": "(110)", "cells_in_the_ending": 1, "outer_planes_before_relaxing": "Pt, S₂ at 1.2 Å, Pt₂ at 2.5 Å (the cut goes through a plane of Pt₂, and leaves it partly filled, with Pt)", "on_the_relaxed_bare_face": "each element's outermost atom lies at a depth of 0.0 Å for Pt and 0.0 Å for S", "note": "The lattice lengths are the unstrained crystal's, and the bare levels the strained film's.", "hse06_gap_eV": 1.57, "r2scan_rvv10_gap_without_spin_orbit_coupling_eV": 0.8, "spin_orbit_coupling_included": true, "bare_ionisation_energy_eV": 6.24, "bare_electron_affinity_eV": 4.68}, "fit": "2 cells of PtS(110) on 2 of Sm₂O₂Se(01-11), with [1-11] along [2-1-10], in 60.6 Å² and 132 atoms; the film is strained by +2.2% and −1.4% in the plane and −0.9% along its normal", "values": {"valence_offset_eV": 0.61, "conduction_offset_eV": -0.79, "work_of_separation_J_per_m2": 0.98, "shortest_distance_across_A": 2.17, "interface_dipole_eV": 1.69, "alignment": "straddling (type I), with the lower conduction edge in PtS and the higher valence edge in PtS"}, "standard_errors": {}, "definitions": {"valence_offset_eV": "The film's valence edge less the substrate's.", "conduction_offset_eV": "The film's conduction edge less the substrate's.", "work_of_separation_J_per_m2": "The energy to part the interface into two relaxed slabs, with the film still strained.", "shortest_distance_across_A": "The shortest distance between an atom of the substrate and one of the film.", "interface_dipole_eV": "How far joining raises the film's levels against the substrate's, from where a common vacuum level puts them."}, "search": ["the learned potential PET-MAD, with D3's dispersion, relaxed 32 placings, and has a work of separation of 1.13 J/m² for this one", "Sm₂O₂Se ends, before relaxing and in one cell of its face, in O, Sm₂Se at 0.9 Å, O at 1.8 Å", "PtS ends, before relaxing and in one cell of its face, in Pt, S₂ at 1.2 Å, Pt₂ at 2.5 Å (the cut goes through a plane of Pt₂, and leaves it partly filled, with Pt)", "the potential has no spin, and was given Y in place of Sm"], "other_endings": [], "bonding": "shortest distance across 2.17 Å (Pt–O, the film's atom first); contacts within 1.17 times their covalent radii and 0.7 Å of both atoms' shortest: Pt–O 1.6 per nm² at 2.17 Å, Pt–Se 3.3 per nm² at 2.48–2.67 Å, Pt–Sm 4.9 per nm² at 2.84–3.21 Å, S–Sm 4.9 per nm² at 3.00–3.13 Å", "structure": {"cell_A": [[-7.854, 0.0, 0.0], [1.963, -7.72, 0.0], [0.0, 0.0, 51.2]], "symbols": "O Sm Se Sm O O Sm Se Sm O O Sm Se Sm O O Sm Se Sm O O Sm Se Sm O O Sm Se Sm O O Sm Se Sm O O Sm Se Sm O O Sm Se Sm O O Sm Se Sm O O Sm Se Sm O O Sm Se Sm O Pt S S Pt Pt S S Pt Pt S S Pt Pt S S Pt Pt S S Pt Pt S S Pt Pt S S Pt Pt S S Pt Pt S S Pt Pt S S Pt Pt S S Pt Pt S S Pt Pt S S Pt Pt S S Pt Pt S S Pt Pt S S Pt Pt S S Pt Pt S S Pt", "substrate_atoms": 60, "positions_from_the_learned_potential_A": [[-5.89, -4.63, 6.66], [-0.0, -5.59, 7.18], [0.0, -0.32, 7.08], [-5.89, -2.61, 7.54], [-0.0, -3.55, 8.23], [0.0, -6.15, 9.35], [-5.89, -7.16, 10.02], [-5.89, -1.75, 10.24], [0.0, -4.1, 10.38], [-5.89, -5.08, 11.05], [-5.89, -7.62, 12.24], [-5.89, -0.93, 13.0], [-0.0, -3.23, 13.14], [-5.89, -5.52, 13.27], [0.0, -6.55, 14.03], [-5.89, -1.39, 15.3], [0.0, -2.42, 16.05], [-5.89, -4.72, 16.19], [-0.0, -7.02, 16.32], [0.0, -0.33, 17.08], [-0.0, -2.88, 18.26], [-5.89, -3.84, 18.97], [-0.0, -6.18, 19.14], [0.01, -0.78, 19.25], [-5.92, -1.76, 19.94], [-5.82, -4.32, 21.11], [0.03, -5.24, 21.85], [-2.12, -7.59, 22.09], [-5.93, -2.27, 22.18], [0.0, -3.19, 22.4], [-1.96, -4.63, 6.66], [-3.93, -5.59, 7.18], [-3.93, -0.32, 7.08], [-1.96, -2.61, 7.54], [-3.93, -3.55, 8.23], [-3.93, -6.15, 9.35], [-1.96, -7.16, 10.02], [-1.96, -1.75, 10.24], [-3.93, -4.1, 10.38], [-1.96, -5.08, 11.05], [-1.96, -7.62, 12.24], [-1.96, -0.93, 13.0], [-3.93, -3.23, 13.14], [-1.96, -5.52, 13.27], [-3.93, -6.55, 14.03], [-1.96, -1.39, 15.3], [-3.93, -2.42, 16.05], [-1.96, -4.72, 16.19], [-3.93, -7.02, 16.32], [-3.93, -0.33, 17.08], [-3.93, -2.88, 18.27], [-1.97, -3.87, 18.98], [-3.91, -6.21, 19.16], [-3.94, -0.82, 19.26], [-1.95, -1.75, 19.91], [-2.03, -4.38, 21.14], [-3.97, -5.17, 21.99], [-5.93, -7.54, 22.31], [-1.86, -2.26, 22.08], [-3.89, -3.01, 22.71], [-3.85, -7.31, 44.54], [-0.86, -1.23, 44.48], [-1.61, -7.26, 44.45], [-6.82, -1.51, 43.08], [-5.77, -5.19, 43.22], [-5.24, -7.17, 41.95], [0.14, -5.33, 41.93], [-3.26, -7.22, 40.76], [0.67, -7.21, 40.71], [-0.81, -1.45, 39.54], [-1.3, -7.24, 39.5], [-6.7, -1.45, 38.3], [-5.72, -5.3, 38.3], [-5.23, -7.24, 37.1], [0.17, -5.31, 37.07], [-3.27, -7.24, 35.87], [0.66, -7.23, 35.87], [-0.81, -1.45, 34.67], [-1.3, -7.24, 34.63], [-6.7, -1.45, 33.43], [-5.72, -5.3, 33.43], [-5.23, -7.24, 32.23], [0.17, -5.31, 32.2], [-3.27, -7.24, 31.0], [0.66, -7.23, 31.0], [-0.81, -1.45, 29.8], [-1.3, -7.24, 29.76], [-6.69, -1.43, 28.59], [-5.73, -5.32, 28.58], [-5.25, -7.26, 27.39], [0.16, -5.32, 27.36], [-3.26, -7.08, 26.19], [0.56, -7.33, 26.22], [-1.22, -1.61, 24.97], [-1.31, -7.0, 24.99], [-6.0, -5.79, 24.21], [-0.9, -3.45, 44.54], [-3.8, -5.09, 44.48], [-6.52, -3.4, 44.45], [-1.91, -5.37, 43.08], [-2.82, -1.33, 43.22], [-2.3, -3.32, 41.95], [-4.77, -1.47, 41.93], [-0.31, -3.36, 40.76], [-4.24, -3.35, 40.71], [-3.76, -5.31, 39.54], [-6.21, -3.38, 39.5], [-1.8, -5.31, 38.3], [-2.78, -1.44, 38.3], [-2.29, -3.38, 37.1], [-4.74, -1.45, 37.07], [-0.32, -3.38, 35.87], [-4.25, -3.37, 35.87], [-3.76, -5.31, 34.67], [-6.21, -3.38, 34.63], [-1.8, -5.31, 33.43], [-2.78, -1.44, 33.43], [-2.29, -3.38, 32.23], [-4.74, -1.45, 32.2], [-0.32, -3.38, 31.0], [-4.25, -3.37, 31.0], [-3.76, -5.31, 29.8], [-6.21, -3.38, 29.76], [-1.81, -5.31, 28.57], [-2.77, -1.43, 28.54], [-2.34, -3.38, 27.37], [-4.75, -1.38, 27.32], [-0.4, -3.41, 26.13], [-4.31, -3.34, 26.09], [-3.84, -5.27, 24.9], [-6.3, -3.57, 24.89], [-3.6, -1.28, 24.03]], "relaxed_positions_A": [[-5.89, -4.63, 6.66], [-0.0, -5.59, 7.18], [0.0, -0.32, 7.08], [-5.89, -2.61, 7.54], [-0.0, -3.55, 8.23], [0.0, -6.15, 9.35], [-5.89, -7.16, 10.02], [-5.89, -1.75, 10.24], [0.0, -4.1, 10.38], [-5.89, -5.08, 11.05], [-5.89, -7.62, 12.24], [-5.89, -0.93, 13.0], [0.0, -3.23, 13.14], [-5.89, -5.52, 13.27], [0.0, -6.55, 14.03], [-5.89, -1.39, 15.3], [0.0, -2.42, 16.05], [-5.89, -4.72, 16.19], [0.0, -7.02, 16.32], [0.0, -0.33, 17.08], [0.01, -2.88, 18.33], [-5.88, -3.9, 19.09], [0.0, -6.21, 19.26], [0.02, -0.78, 19.36], [-5.91, -1.8, 20.12], [-5.83, -4.38, 21.31], [0.03, -5.36, 22.08], [-2.04, -7.68, 22.34], [-5.95, -2.31, 22.44], [-0.02, -3.3, 22.74], [-1.96, -4.63, 6.66], [-3.93, -5.59, 7.18], [-3.93, -0.32, 7.08], [-1.96, -2.61, 7.54], [-3.93, -3.55, 8.23], [-3.93, -6.15, 9.35], [-1.96, -7.16, 10.02], [-1.96, -1.75, 10.24], [-3.93, -4.1, 10.38], [-1.96, -5.08, 11.05], [-1.96, -7.62, 12.24], [-1.96, -0.93, 13.0], [-3.93, -3.23, 13.14], [-1.96, -5.52, 13.27], [-3.93, -6.55, 14.03], [-1.96, -1.39, 15.3], [-3.93, -2.42, 16.05], [-1.96, -4.72, 16.19], [-3.93, -7.02, 16.32], [-3.93, -0.33, 17.08], [-3.93, -2.88, 18.34], [-1.96, -3.92, 19.08], [-3.92, -6.23, 19.27], [-3.94, -0.81, 19.37], [-1.94, -1.78, 20.07], [-2.02, -4.42, 21.31], [-3.96, -5.28, 22.2], [-5.86, -7.57, 22.58], [-1.88, -2.29, 22.33], [-3.9, -3.13, 23.03], [-3.93, -7.33, 44.89], [-0.93, -1.25, 44.82], [-1.69, -7.28, 44.79], [-6.9, -1.53, 43.43], [-5.85, -5.21, 43.57], [-5.32, -7.19, 42.29], [0.06, -5.35, 42.27], [-3.34, -7.24, 41.1], [0.59, -7.23, 41.05], [-0.89, -1.46, 39.89], [-1.38, -7.25, 39.85], [-6.78, -1.46, 38.65], [-5.8, -5.32, 38.65], [-5.31, -7.25, 37.45], [0.09, -5.32, 37.41], [-3.35, -7.25, 36.21], [0.58, -7.25, 36.21], [-0.89, -1.46, 35.01], [-1.38, -7.25, 34.98], [-6.78, -1.46, 33.78], [-5.8, -5.32, 33.78], [-5.31, -7.25, 32.58], [0.09, -5.32, 32.54], [-3.35, -7.25, 31.34], [0.58, -7.25, 31.34], [-0.89, -1.46, 30.14], [-1.38, -7.25, 30.11], [-6.77, -1.46, 28.91], [-5.82, -5.36, 28.94], [-5.33, -7.28, 27.72], [0.09, -5.37, 27.7], [-3.33, -7.11, 26.5], [0.48, -7.38, 26.54], [-1.07, -1.6, 25.27], [-1.38, -7.13, 25.31], [-5.95, -5.88, 24.64], [-0.98, -3.47, 44.89], [-3.88, -5.11, 44.82], [-6.6, -3.42, 44.79], [-1.99, -5.39, 43.43], [-2.9, -1.35, 43.57], [-2.38, -3.33, 42.29], [-4.85, -1.49, 42.27], [-0.39, -3.38, 41.1], [-4.32, -3.37, 41.05], [-3.84, -5.32, 39.89], [-6.29, -3.39, 39.85], [-1.87, -5.32, 38.65], [-2.85, -1.46, 38.65], [-2.36, -3.39, 37.45], [-4.82, -1.46, 37.41], [-0.4, -3.39, 36.21], [-4.33, -3.39, 36.21], [-3.84, -5.32, 35.01], [-6.29, -3.39, 34.98], [-1.87, -5.32, 33.78], [-2.85, -1.46, 33.78], [-2.36, -3.39, 32.58], [-4.82, -1.46, 32.54], [-0.4, -3.39, 31.34], [-4.33, -3.39, 31.34], [-3.84, -5.32, 30.14], [-6.29, -3.39, 30.11], [-1.88, -5.32, 28.9], [-2.85, -1.45, 28.89], [-2.35, -3.38, 27.69], [-4.82, -1.42, 27.65], [-0.37, -3.43, 26.49], [-4.33, -3.37, 26.41], [-3.82, -5.27, 25.2], [-6.31, -3.66, 25.23], [-3.68, -1.4, 24.33]], "largest_force_eV_per_A": 0.043}, "notes_on_the_results": {"warnings": ["PtS's bare levels, and so the dipole, are those of its partly filled plane, and may be far from a real surface's. So may the line-up, where the crystals hardly bond.", "Alone, the slab of PtS has rearranged, moving an atom of Pt by 1.2 Å. Its bare levels are that slab's, and the work is measured against it."]}, "run_times": ["structure search with the learned potential PET-MAD and D3 (132 atoms): 398 s on 16 vCPUs (AMD EPYC).", "r²SCAN+rVV10 potentials and edges of a bulk crystal in our DFT code, 2 runs (4 to 5 atoms): 8 to 9 s each on 16 vCPUs (Intel Xeon).", "HSE06 band edges of a bulk crystal in our DFT code (5 atoms): 87 s on 16 vCPUs (Intel Xeon).", "HSE06 band edges of a bulk crystal in our DFT code (4 atoms): 8 s on 16 vCPUs (Intel Xeon).", "r²SCAN+rVV10 relaxation of a slab in our DFT code, 3 runs (60 to 132 atoms): 51 to 660 s each on 16 vCPUs (AMD EPYC, Intel Xeon).", "r²SCAN+rVV10 single point of a slab in our DFT code, 3 runs (60 to 132 atoms): 114 to 295 s each on 16 vCPUs (AMD EPYC, Intel Xeon)."]}